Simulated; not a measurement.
{"formula": "At3Cl2", "space_group": "P1", "property": "orbital make-up of the electronic states", "method": {"name": "r²SCAN+rVV10, with Löwdin's projections of the states", "program": "our DFT code", "known_error": "In our tests on 61 crystals, our DFT code and VASP agreed within 0.05 eV on a centre and 1 point on a share nine times in ten, but another choice of orbitals often changes a share by 10 to 60% of itself, and typically moves a centre by 0.1 eV, or by 0.3 for an early metal's d and 0.7 for a metal's p."}, "notes": ["Our DFT code projects the states on free atoms' orbitals, made orthogonal by Löwdin's method, and our own script averages over energy, so counts and shares are approximate.", "A shell's centre is the mean energy of the middle 80% of its filled states, over all its element's atoms, and its marks are the means around their 10% and 90% points. Its count includes its share of the bonds, so a formally empty shell has one too.", "Energies are from the valence-band top, and states are counted down to −17 eV. A shell may have gaps between its marks, so its centre is a mean and needn't be a level. Weight in a distant band can pull a mark far out, and the centre too.", "The shares of the highest filled and the lowest empty state are means over any states that are degenerate with them. Those within 0.3 eV can differ, since a flatter band nearby can outweigh that state.", "The rest of the states lies in shells that aren't named, such as most elements' outer s, or in no orbital, as between the atoms.", "These states are calculated without spin–orbit coupling, which would split At 6p, and could mix or swap the make-up of the band edges.", "The remaining notes are on the crystal's structure and ground state.", "Nearly all the compounds of At from which the hull is built are copies of like elements' compounds, so a missing competing phase is likelier than usual.", "Spin–orbit coupling, left out unless a result names it, is strong in At. In our r²SCAN tests it raised four astatides' formation energies by 0.2 eV per At atom, lowered KAtF₄'s by as much, and narrowed the astatides' gaps by up to 0.9 eV.", "The ground state's two gaps alone don't show whether spin–orbit coupling has inverted the bands.", "With spin–orbit coupling a gap in r²SCAN+rVV10 is usually too narrow, unless the bands are inverted, so it needn't be nearer the real one than the gap without."], "caution": "The crystal's structure or ground state is in some doubt; see the notes after the results.", "structure": {"cell": {"a": 4.346, "b": 10.603, "c": 9.7, "alpha": 70.9, "beta": 81.85, "gamma": 81.56}, "sites": [["At", "1a", 0, 0, 0], ["At", "1a", 0.1611, 0.1016, 0.5783], ["At", "1a", 0.3476, 0.357, -0.0088], ["At", "1a", 0.5236, 0.8652, 0.4697], ["At", "1a", 0.6915, 0.6168, 0.1307], ["At", "1a", 0.8549, 0.6108, 0.418], ["Cl", "1a", 0.1113, 0.1333, 0.1694], ["Cl", "1a", 0.3779, 0.3062, 0.3955], ["Cl", "1a", 0.5597, 0.5899, -0.1367], ["Cl", "1a", 0.9099, 0.8916, 0.8]], "relaxed_in": "r²SCAN+rVV10", "starting_structure": "a guess, made by putting other elements into another crystal's structure, with its cell estimated from like compounds, by learned potentials and a fit to DFT's volumes"}, "values": {"filled_shells": {"At 6p": {"electrons_per_atom": 4.7, "centre_eV": -2.1, "lower_mark_eV": -5.0, "upper_mark_eV": -0.5}, "Cl 3p": {"electrons_per_atom": 5.4, "centre_eV": -3.28, "lower_mark_eV": -5.3, "upper_mark_eV": -1.5}}, "shares_within_0.3_eV_of_the_valence_band_top_percent": {"At 6p": 90, "Cl 3p": 9, "the rest": 1}, "shares_within_0.3_eV_of_the_conduction_band_bottom_percent": {"At 6p": 87, "Cl 3p": 9, "the rest": 4}, "shares_of_the_highest_filled_state_percent": {"At 6p": 91, "Cl 3p": 8, "the rest": 1}, "shares_of_the_lowest_empty_state_percent": {"At 6p": 88, "Cl 3p": 8, "the rest": 5}}, "ground_state": {"method": "r²SCAN+rVV10", "program": "our DFT code", "energy_above_hull_meV_per_atom": 48, "magnetic_order": "none"}, "notes_on_the_results": {"notes": ["The remaining notes are on the crystal's structure and ground state.", "The crystal's relaxation moved far from the starting structure.", "The crystal's relaxation began from a learned potential's guess, far from the starting structure, from which it couldn't be completed.", "At its size, the gap in r²SCAN+rVV10 is typically 20 to 40% too narrow, by our tests, and can be under half the real one."]}, "run_times": {"this_property": ["Our DFT code, r²SCAN+rVV10 single point with density of states (10 atoms, 54 k-points, 468-point k-mesh for the density of states): 84 s on 16 vCPUs (AMD EPYC)."]}}